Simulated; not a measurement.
{"formula": "CaSc2Pd9", "space_group": "R-3m", "property": "Bader charges", "method": {"name": "r²SCAN, with Bader's analysis of the density", "program": "our DFT code", "known_error": "In our tests on over 100 crystals, our DFT code's and VASP's mean charges of an element differed by 0.01 e in the median, and by about 0.3 e at most, in perchlorates, where our DFT code's match a calculation with all the electrons."}, "notes": ["Sites are numbered by element in the order of the structure's list, and are given only where an element's atoms differ by 0.05 e or more.", "A Bader charge is not an oxidation state: in a salt it's usually smaller, and in an alloy it also counts how the atoms share the space.", "Our own script averages the atoms' charges, and gives any maximum of the density on a bond between two like atoms of a non-metal or metalloid to those atoms.", "Electrons between the atoms, as in an electride, count as an atom's unless the density has a maximum there."], "structure": {"cell": {"a": 5.262, "c": 26.262}, "sites": [["Ca", "3a", 0, 0, 0], ["Sc", "6c", 0, 0, 0.1405], ["Pd", "3b", 0, 0, 0.5], ["Pd", "6c", 0, 0, 0.3335], ["Pd", "18h", 0.1644, 0.8356, 0.2462]], "relaxed_in": "r²SCAN", "starting_structure": "a guess, made by putting other elements into a known structure and scaling its cell"}, "values": {"mean_charges_e": {"Ca": 1.45, "Sc": 1.68, "Pd": -0.53}, "charges_of_unlike_sites_e": {"Pd1": -0.64, "Pd2": -0.39, "Pd3": -0.57}, "mean_basin_volumes_Å3": {"Ca": 13.6, "Sc": 11.9, "Pd": 19.2}}, "ground_state": {"method": "r²SCAN", "program": "our DFT code", "energy_above_hull_meV_per_atom": 184, "magnetic_order": "none"}, "run_times": {"this_property": ["Our DFT code, r²SCAN single point with Bader charges (12 atoms, 500 k-points): 25 s on 4 vCPUs (Intel Xeon)."]}}